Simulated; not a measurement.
{"solid": "PdCl2", "about": "A crystal that was calculated as a possible film or rival in conductors' atomic layer deposition. It may be unstable, or no solid at these temperatures. It was relaxed from 3 structures of databases, of which the lowest goes on, with no shaking. No other forms were searched, so this needn't be the lowest or the usual one.", "method": "Plane-wave PAW DFT, with no Hubbard U or spin–orbit coupling. rev-vdW-DF2 made the structures, and the other functionals are single points on those. Each energy had a search for lower electronic states, and is extrapolated to no smearing. optB88-vdW is close kin to rev-vdW-DF2, so their agreement shows little, and RPBE has no dispersion, which leaves layered and molecular crystals strained or unbound. Every functional's thermal terms come from rev-vdW-DF2's harmonic phonons (by phonopy), at a fixed volume, with no electronic, magnetic or configurational entropy. Melting, sublimation and other changes of phase are ignored.", "lab_check": "This sort of solid hasn't been checked against measurements here.", "formation_in_eV_an_atom": {"from": "solid Pd and Cl₂ as an ideal gas at 1 bar", "static_energy": {"rev-vdW-DF2": -0.611, "r²SCAN+rVV10": -0.707, "optB88-vdW": -0.667, "RPBE": -0.435}, "agreement_on_that": "The methods agree on the sign, and range over 0.27 eV an atom, or 45% of their mean.", "enthalpy_at_298_K": {"rev-vdW-DF2": -0.597, "r²SCAN+rVV10": -0.693, "optB88-vdW": -0.653, "RPBE": -0.421}, "free_energy_at_200_°C": {"rev-vdW-DF2": -0.333, "r²SCAN+rVV10": -0.429, "optB88-vdW": -0.389, "RPBE": -0.156}, "free_energy_at_300_°C": {"rev-vdW-DF2": -0.279, "r²SCAN+rVV10": -0.375, "optB88-vdW": -0.335, "RPBE": -0.102}, "free_energy_at_400_°C": {"rev-vdW-DF2": -0.226, "r²SCAN+rVV10": -0.321, "optB88-vdW": -0.281, "RPBE": -0.049}}, "in_rev-vdW-DF2": {"space_group": "R-3 (148)", "volume_in_Å³_an_atom": 23.53, "shortest_distances_in_Å": {"Cl–Cl": 3.275, "Cl–Pd": 2.328, "Pd–Pd": 3.296}, "structure": {"cell": {"a_Å": 8.07, "b_Å": 8.07, "c_Å": 8.07, "alpha": 108.128, "beta": 108.128, "gamma": 108.128}, "fractional_positions": "Pd 0.6746 0.9499 0.8945; Pd 0.9499 0.8945 0.6746; Pd 0.8945 0.6746 0.9499; Pd 0.3254 0.0501 0.1055; Pd 0.0501 0.1055 0.3254; Pd 0.1055 0.3254 0.0501; Cl 0.7279 0.0570 0.2199; Cl 0.0570 0.2199 0.7279; Cl 0.2199 0.7279 0.0570; Cl 0.2721 0.9430 0.7801; Cl 0.9430 0.7801 0.2721; Cl 0.7801 0.2721 0.9430; Cl 0.1500 0.4271 0.3718; Cl 0.3718 0.1500 0.4271; Cl 0.4271 0.3718 0.1500; Cl 0.8500 0.5729 0.6282; Cl 0.6282 0.8500 0.5729; Cl 0.5729 0.6282 0.8500"}, "other_forms": [{"space_group": "P2_1/c (14)", "higher_by_eV_an_atom": 0.001}, {"space_group": "Pnnm (58)", "higher_by_eV_an_atom": 0.035}], "phonons": {"atoms_in_the_supercell": 18, "highest_in_cm⁻¹_with_no_LO–TO_splitting": 321, "zero_point_energy_in_eV_an_atom": 0.035, "entropy_at_298_K_in_J/K_a_mole_of_formula_units": 96.7}}, "Kohn–Sham_gap_in_eV_on_the_k-mesh,_which_can_miss_the_band_edges_or_a_crossing": {"rev-vdW-DF2": 1.17, "r²SCAN+rVV10": 1.35, "optB88-vdW": 1.19, "RPBE": 1.17}, "doubts": ["All four functionals make solid Pd a weak ferromagnet, which the real metal isn't. The energies of formation count from that state.", "Some of these results are doubtful; see the notes after them."], "notes_on_the_results": {"doubts": ["2.5% of its modes are imaginary, down to 55i cm⁻¹, so either this structure would distort or the supercell or its k-mesh is too small. They count as 50 cm⁻¹, which makes its entropy doubtful."]}, "run_times": ["rev-vdW-DF2 relaxation of a crystal, 3 runs (6 to 18 atoms): 8 to 27 s each on 16 vCPUs (AMD EPYC, Intel Xeon).", "rev-vdW-DF2 single point, with a search for lower electronic states, 3 runs (6 to 18 atoms): 11 to 27 s each on 16 vCPUs (AMD EPYC, Intel Xeon).", "r²SCAN+rVV10 single point, with a search for lower electronic states (18 atoms): 36 s on 16 vCPUs (Intel Xeon).", "optB88-vdW single point, with a search for lower electronic states (18 atoms): 15 s on 16 vCPUs (AMD EPYC).", "RPBE single point, with a search for lower electronic states (18 atoms): 9 s on 16 vCPUs (AMD EPYC).", "rev-vdW-DF2 forces for phonopy's finite displacements, in the DFT code (18 atoms): 86 s on 16 vCPUs (Intel Xeon)."]}